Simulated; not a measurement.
{"property": "nucleation of a metal on a surface: a small cluster, flat against heaped", "metal": "Au", "atoms": 6, "substrate": "monolayer MoSe₂", "series": ["Au clusters on monolayer MoSe₂, by the number of atoms", "Clusters of 6 atoms on monolayer MoSe₂, by the metal", "Clusters of 6 Au atoms, by the substrate"], "slab": "It's one free-standing layer. Its cell has 48 atoms.", "method": "Plane-wave PAW DFT, with a dipole correction, a 2×2 k-mesh and 0.03 eV of Gaussian smearing, from which the energies are extrapolated to none. r²SCAN+rVV10 (cutoff 450 eV) chose the structures. PBEsol (420 eV) and rev-vdW-DF2 (420 eV) relaxed those again wherever they give a value, with no wider search. Each of these has its own lattice constant. HSE06+D3(BJ) (420 eV) gives single points on r²SCAN+rVV10's structures. In the DFT code each final energy had a search for lower electronic states with collinear spins, which doesn't try every magnetic order. There is no spin–orbit, zero-point or thermal term, and no vibrations were calculated. The free atom is in each method's lowest state, which needn't be the real atom's.", "search": "The learned potentials PET-MAD-S v1.6.0 and PET-OMat-S v1.0.0 (with D3) and a third one relaxed 490 random, grown and altered starts, and any that split or came within 4.3 Å of its periodic image was dropped. r²SCAN+rVV10 at 450 eV on a 1×1 k-mesh shifted off Γ began to relax 20 of their low structures, and went on with 8, of which 4 had the full settings. A potential also chose some of the relaxations' steps, but every structure here ends on DFT's own forces (at most 0.06 eV/Å, or 0.08 in the other relaxed methods).", "definitions": "A cluster is heaped if an atom sits on top of others, or stands over 1.2 Å above one and clearly further from the slab, so an upright one counts. Any other is called flat, and can be tilted, puckered or even three-dimensional. Either may be a saddle. One under which a bond of the slab has parted counts apart, as reacted. Reactions, alloying and defects weren't searched for. But for their difference, the energies are of the lower of flat and heaped, and a positive binding is a gain.", "known_errors": "This method missed our own marks against measurements. In r²SCAN+rVV10, dimers' binding on metals had a median error of 47% (0.09 eV; always guessing the measured median gives 34%), too strong in 6 of 14, with the right sign in 10 of 11 changes over 0.1 eV. Lone atoms' binding, nearly all on metals, had a median error of 26% (0.53 eV; always guessing the measured median gives 15%), too strong in 21 of 26, with the right sign in 48 of 62 changes over 0.1 eV. Whether the flat cluster of six is the lower gave the observed wetting in 50 of 59 pairs, and wrongly said 'wets' in 9 and 'does not wet' in 0, while guessing that metals alone are wetted gets 50. No nitride, silica or passivated face was among these. A search of twice the effort from another seed, on 25 random pairs of this sort, ended over 0.1 eV lower for 8 of 129 structures and as much higher for 1 (by at most 1.2 eV, or 11% of that one's binding against free atoms). It found 6 forms that the first hadn't, and missed 3. With a denser mesh (and a metal one layer thicker) or a wider sheet, the binding per atom of 12 clusters of four against free atoms moved by at most 0.09 eV (2%). Heaped less flat moved by at most 0.11 eV (10% of its mean size), but for one case whose new search missed the lowest heap, by 2.0 eV.", "doubts": ["Some of these results are doubtful; see the notes after them."], "note": "Its flat form's atoms differ in height by 1.0 Å, so that form isn't a level layer.", "energies_eV": {"heaped less flat, for the whole cluster (positive if flat is lower)": {"r²SCAN+rVV10": 0.0, "PBEsol": -0.14, "rev-vdW-DF2": -0.04, "HSE06+D3(BJ)": 0.36}, "binding per atom, against lone adatoms": {"r²SCAN+rVV10": 1.46, "PBEsol": 1.41, "rev-vdW-DF2": 1.31, "HSE06+D3(BJ)": 1.34}, "binding of the last atom, against a lone adatom": {"r²SCAN+rVV10": 2.29, "PBEsol": 2.27, "rev-vdW-DF2": 2.1}, "energy per atom over the bulk metal": {"r²SCAN+rVV10": 1.32, "PBEsol": 1.22, "rev-vdW-DF2": 1.11}, "binding per atom, against free atoms": {"r²SCAN+rVV10": 2.5, "PBEsol": 2.52, "rev-vdW-DF2": 2.26, "HSE06+D3(BJ)": 2.36}, "binding against two clusters, of 4 and 2 atoms": {"r²SCAN+rVV10": 1.87, "PBEsol": 1.91, "rev-vdW-DF2": 1.56, "HSE06+D3(BJ)": 1.93}, "binding against two clusters, of 3 and 3 atoms": {"r²SCAN+rVV10": 2.65, "PBEsol": 2.71, "rev-vdW-DF2": 2.37}}, "agreement_on_the_sign": {"heaped less flat, for the whole cluster (positive if flat is lower)": "the methods disagree", "binding per atom, against lone adatoms": "all 4 methods agree"}, "structures_in_r²SCAN+rVV10": {"surface_cell_ang": [[13.22, 0.0], [6.61, 11.44]], "flat": {"shape": "three-dimensional", "raised_atoms": 0, "distances_between_neighbours_ang": [2.62, 2.62, 2.65, 2.65, 2.68, 2.68, 2.72, 2.73, 2.73], "each_atom's_nearest_in_the_slab_ang": ["Se 2.67", "Se 3.44", "Se 3.44", "Se 2.57", "Se 2.63", "Se 2.63"], "heights_over_the_clean_slab's_highest_atom_but_H_ang": [2.57, 3.42, 3.42, 2.42, 2.4, 2.4], "largest_move_of_a_slab_atom_but_H_ang": 0.02, "bader_charge_e": -0.18, "atoms'_Hirshfeld_moments_muB": [0.0, 0.0, 0.0, 0.0, 0.0, 0.0], "moment_of_the_cell_muB": 0.0, "highest_filled_and_lowest_empty_level_on_the_mesh_from_the_vacuum_eV": [-5.68, -4.47], "binding_within_the_cluster_lifted_off_and_frozen_eV": 12.31, "binding_of_that_frozen_cluster_to_the_slab_eV": 2.68, "distance_to_its_periodic_image_ang": 7.9, "atoms_from_its_middle_ang": ["Au 0.00 1.51 -0.20", "Au -1.36 -0.70 0.65", "Au 1.36 -0.70 0.65", "Au 0.00 -2.74 -0.35", "Au 2.67 1.32 -0.37", "Au -2.67 1.32 -0.37"], "nearest_slab_atoms_ang": ["Se 0.00 -3.55 -2.79", "Se 3.31 2.19 -2.77", "Se -3.31 2.19 -2.77", "Se 0.00 2.20 -2.78", "Se 1.65 -0.69 -2.78", "Se -1.65 -0.69 -2.78"]}, "heaped": {"shape": "planar", "raised_atoms": 3, "distances_between_neighbours_ang": [2.6, 2.6, 2.6, 2.6, 2.69, 2.69, 2.69, 2.69, 2.83], "each_atom's_nearest_in_the_slab_ang": ["Se 4.99", "Se 4.99", "Se 2.51", "Se 2.56", "Se 2.56", "Se 6.97"], "heights_over_the_clean_slab's_highest_atom_but_H_ang": [4.65, 4.65, 2.43, 2.45, 2.45, 6.79], "largest_move_of_a_slab_atom_but_H_ang": 0.05, "bader_charge_e": -0.21, "atoms'_Hirshfeld_moments_muB": [0.0, 0.0, 0.0, 0.0, 0.0, 0.0], "moment_of_the_cell_muB": 0.0, "highest_filled_and_lowest_empty_level_on_the_mesh_from_the_vacuum_eV": [-5.61, -4.55], "binding_within_the_cluster_lifted_off_and_frozen_eV": 12.8, "binding_of_that_frozen_cluster_to_the_slab_eV": 2.18, "distance_to_its_periodic_image_ang": 7.8, "atoms_from_its_middle_ang": ["Au 1.41 -0.18 0.75", "Au -1.41 -0.18 0.75", "Au 0.00 0.35 -1.47", "Au 2.69 0.32 -1.46", "Au -2.69 0.33 -1.46", "Au 0.00 -0.64 2.89"], "nearest_slab_atoms_ang": ["Se 0.00 0.71 -3.95", "Se -3.31 0.70 -3.91", "Se 3.31 0.70 -3.91"]}}, "states_in_HSE06+D3(BJ)": {"flat": {"moment_of_the_cell_muB": 0.0, "highest_filled_and_lowest_empty_level_on_the_mesh_from_the_vacuum_eV": [-5.75, -4.21]}, "heaped": {"moment_of_the_cell_muB": 0.0, "highest_filled_and_lowest_empty_level_on_the_mesh_from_the_vacuum_eV": [-5.77, -4.38]}, "clean slab": {"band_edges_from_the_vacuum_on_a_3x3_mesh_through_Gamma_eV": [-5.72, -3.81]}, "D3's_part_of_heaped_less_flat_which_can_jump_with_coordination_eV": 0.8}, "lone_adatom": {"binding_against_the_free_atom_eV": {"r²SCAN+rVV10": 1.04, "PBEsol": 1.11, "rev-vdW-DF2": 0.94, "HSE06+D3(BJ)": 1.02}, "in_r²SCAN+rVV10": {"each_atom's_nearest_in_the_slab_ang": ["Se 2.78, Se 2.79, Se 2.82"], "heights_over_the_clean_slab's_highest_atom_but_H_ang": [2.06], "largest_move_of_a_slab_atom_but_H_ang": 0.02, "bader_charge_e": -0.06, "atoms'_Hirshfeld_moments_muB": [0.5], "moment_of_the_cell_muB": 1.0, "highest_filled_and_lowest_empty_level_on_the_mesh_from_the_vacuum_eV": [-5.12, -4.64]}}, "free_atom's_unpaired_electrons": {"r²SCAN+rVV10": 1.0, "PBEsol": 1.0, "rev-vdW-DF2": 1.0, "HSE06+D3(BJ)": 1.0}, "bulk_metal_cohesive_energy_eV": {"r²SCAN+rVV10": 3.82, "PBEsol": 3.73, "rev-vdW-DF2": 3.37}, "clean_slab_in_r²SCAN+rVV10": {"band_edges_from_the_vacuum_on_a_3x3_mesh_through_Gamma_eV": [-5.58, -4.01]}, "other_runs": "Those of the lone adatom, the clean slab and the other references are in this pair's record of two atoms, and each smaller cluster's in its own.", "notes_on_the_results": {"doubts": ["The program questioned the state or energy of the flat cluster of 5 in r²SCAN+rVV10 (unconfirmed_state), the flat cluster of 5 in PBEsol (unconfirmed_state) and the heaped cluster of 5 in r²SCAN+rVV10 (unconfirmed_state)."]}, "run_times": ["relaxations with a learned potential, and not DFT, 5 runs (54 atoms): 1 to 20 s each on one shared H100.", "search for a cluster's structures on the learned potential PET-MAD-S v1.6.0 (54 atoms): 283 s on 8 vCPUs (AMD EPYC).", "search for a cluster's structures on the learned potential PET-OMat-S v1.0.0 (54 atoms): 163 s on 8 vCPUs (AMD EPYC).", "r²SCAN+rVV10 points of a first look at a cluster, in the DFT code, 11 runs (54 atoms): 48 to 333 s each on 8 vCPUs (AMD EPYC, AMD EPYC 9755, Intel Xeon).", "r²SCAN+rVV10 points of a first look at a cluster (first steps chosen on PET-MAD-S v1.6.0, corrected to them), in the DFT code, 5 runs (54 atoms): 124 to 243 s each on 8 vCPUs (AMD EPYC, AMD EPYC 9755, Intel Xeon).", "r²SCAN+rVV10 points of a first look at a cluster (first steps chosen on PET-OMat-S v1.0.0, corrected to them), in the DFT code, 4 runs (54 atoms): 148 to 369 s each on 8 vCPUs (AMD EPYC 9755, Intel Xeon).", "r²SCAN+rVV10 points that relax a cluster (first steps chosen on PET-OMat-S v1.0.0, corrected to them), in the DFT code, 2 runs (54 atoms): 38 to 56 s each on 8 vCPUs (AMD EPYC).", "r²SCAN+rVV10 points that relax a cluster (first steps chosen on PET-MAD-S v1.6.0, corrected to them), in the DFT code (54 atoms): 40 s on 8 vCPUs (AMD EPYC).", "r²SCAN+rVV10 points that relax a cluster, with the search for lower states (first steps chosen on PET-OMat-S v1.0.0, corrected to them), in the DFT code, 2 runs (54 atoms): 263 to 532 s each on 16 vCPUs (AMD EPYC).", "r²SCAN+rVV10 points that relax a cluster, with the search for lower states, in the DFT code, 2 runs (54 atoms): 343 to 396 s each on 16 vCPUs (AMD EPYC).", "PBEsol points that relax a cluster, with the search for lower states (first steps chosen on PET-OMat-S v1.0.0, corrected to them), in the DFT code, 2 runs (54 atoms): 76 to 178 s each on 16 vCPUs (AMD EPYC, Intel Xeon).", "rev-vdW-DF2 points that relax a cluster, with the search for lower states (first steps chosen on PET-OMat-S v1.0.0, corrected to them), in the DFT code, 2 runs (54 atoms): 83 to 86 s each on 16 vCPUs (AMD EPYC).", "HSE06+D3(BJ) single point of a cluster on its slab, with the search for lower states, in the DFT code, 2 runs (54 atoms): 54 to 55 s each on one H100.", "r²SCAN+rVV10 single points of a cluster lifted off its slab, with the search for lower states, in the DFT code, 2 runs (6 atoms): 62 to 95 s each on 8 vCPUs (AMD EPYC 9755, Intel Xeon)."]}